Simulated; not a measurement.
{"formula": "Ba9SrTi10O30", "space_group": "P4", "property": "relaxed structure and ground state", "method": {"name": "revPBE+D3", "program": "dft", "in_general": "The crystal is relaxed with density functional theory in a plane-wave PAW code, using revPBE+D3, with spin. That is revPBE, a GGA functional, with the D3(BJ) correction for dispersion forces. DFT starts from a learned potential's guess (PET-MAD or PET-OMat) where that lies near the starting structure, and from the starting structure too where the guess goes far. A few collinear magnetic orders are tried wherever a moment survives, and the relaxation keeps the starting symmetry unless such an order lowers it. All this is at 0 K, for perfectly ordered crystals, without zero-point energy, spin–orbit coupling or a Hubbard U.", "caveats": ["The real crystal has Ba and Sr at random. This is an ordered model of it, in a supercell of ten formula units."]}, "values": {"volume_Å3_per_atom": 12.84, "density_g_per_cm3": 5.9, "formation_energy_eV_per_atom": -3.095, "band_gap_eV": 1.89, "magnetic_order": "none"}, "structure": {"cell": {"a": 8.874, "c": 8.152}, "sites": [["Ba", "1a", 0, 0, 0], ["Ba", "4d", 0.1995, 0.4006, -0.0004], ["Ba", "4d", 0.1996, 0.4004, 0.5001], ["Sr", "1a", 0, 0, 0.4929], ["Ti", "1b", 0.5, 0.5, 0.2419], ["Ti", "1b", 0.5, 0.5, 0.7412], ["Ti", "4d", 0.0998, 0.7012, 0.2429], ["Ti", "4d", 0.0993, 0.7021, 0.7401], ["O", "1b", 0.5, 0.5, 0.016], ["O", "1b", 0.5, 0.5, 0.5158], ["O", "2c", 0, 0.5, 0.2613], ["O", "2c", 0, 0.5, 0.7581], ["O", "4d", 0.0986, 0.1976, 0.2637], ["O", "4d", 0.0991, 0.1988, 0.7591], ["O", "4d", 0.0996, 0.7011, 0.017], ["O", "4d", 0.0988, 0.705, 0.5151], ["O", "4d", 0.3003, 0.6012, 0.2606], ["O", "4d", 0.3, 0.6011, 0.7595]], "relaxed_in": "revPBE+D3", "starting_structure": "a guess, made by putting Sr on some of the Ba sites of a supercell of BaTiO3", "before_relaxation": {"space_group": "P4", "cell": {"a": 8.901, "c": 8.027}, "sites": [["Ba", "1a", 0, 0, 0], ["Ba", "4d", 0.2, 0.4, 0], ["Ba", "4d", 0.2, 0.4, 0.5], ["Sr", "1a", 0, 0, 0.5], ["Ti", "1b", 0.5, 0.5, 0.239], ["Ti", "1b", 0.5, 0.5, 0.739], ["Ti", "4d", 0.1, 0.7, 0.239], ["Ti", "4d", 0.1, 0.7, 0.739], ["O", "1b", 0.5, 0.5, 0.0105], ["O", "1b", 0.5, 0.5, 0.5105], ["O", "2c", 0, 0.5, 0.256], ["O", "2c", 0, 0.5, 0.756], ["O", "4d", 0.1, 0.2, 0.256], ["O", "4d", 0.1, 0.2, 0.756], ["O", "4d", 0.1, 0.7, 0.0105], ["O", "4d", 0.1, 0.7, 0.5105], ["O", "4d", 0.3, 0.6, 0.256], ["O", "4d", 0.3, 0.6, 0.756]]}}, "notes_on_the_results": {"notes": ["Relaxed Ba₉SrTi₁₀O₃₀: space group P4, 50 atoms in the primitive cell, 12.84 Å³ per atom, 5.90 g/cm³", "Neighbours: Ba1, Ba2 and Ba3 have 12 O at 2.78 to 2.95 Å [BaO₁₂ cuboctahedron]. Sr has 12 O (4 at 2.71, 4 at 2.77 and 4 at 2.93 Å) [SrO₁₂ cuboctahedron]. Ti1, Ti2 and Ti4 have 6 O (5 at 1.83 to 2.00 and 1 at 2.23 to 2.26 Å) [TiO₆ octahedron, uneven bonds, angles 85 to 95°]. Ti3 has 6 O at 1.84 to 2.22 Å [TiO₆ octahedron, uneven bonds, angles 84 to 95°]. O1, O2 and O7 have 2 Ti (1 at 1.84 and 1 at 2.23 to 2.26 Å) (180° apart) and 4 Ba at 2.80 to 2.82 Å. O3, O4, O9 and O10 have 2 Ti at 1.99 to 2.00 Å (171 to 172° apart) and 4 Ba at 2.78 to 2.91 Å. O5 and O6 have 2 Ti at 1.97 to 1.98 Å (170 to 171° apart), 1 Sr at 2.71 to 2.93 Å and 3 Ba at 2.78 to 2.95 Å. O8 has 2 Ti at 1.83 and 2.22 Å (178° apart), 1 Sr at 2.77 Å and 3 Ba (2 at 2.81 and 1 at 2.85 Å). The shortest Ba–Ti distance is 3.42 Å, Sr–Ti 3.44 Å, Ti–Ti 3.94 Å, Ba–Ba 3.96 Å and Ba–Sr 3.97 Å.", "Formation energy: −3.095 eV per atom, from bcc Ba (space group Im-3m), fcc Sr (space group Fm-3m), ω-Ti (space group P6/mmm; revPBE+D3 puts this form 19 meV per atom lower than hcp Ti) and O₂ molecules.", "Magnetism: no moments survive from a start with parallel spins.", "Band gap (revPBE+D3): 1.89 eV. Whether it is direct is left open, since the calculated cell is nearly 10 copies of a smaller one, whose bands it folds together."]}, "run_times": {"this_calculation": ["The learned potential PET-MAD, first guess at the structure, which DFT may not use (50 atoms): 13 s on 4 vCPUs (AMD EPYC).", "revPBE+D3 single point, 2 runs (50 atoms): 12 s (54 k-points) and 34 s (3×3×3 k-mesh, spin-polarised) on 16 vCPUs (AMD EPYC).", "revPBE+D3 relaxation (50 atoms, 3×3×3 k-mesh, 7 steps): 59 s on 16 vCPUs (AMD EPYC).", "revPBE+D3 single point with band energies, 6 runs (50 atoms, 3×3×3 k-mesh): from 15 s (bands at 6 k-points) to 48 s (bands at 24 k-points) on 16 vCPUs (AMD EPYC), summing to 2.9 min.", "s-dftd3, D3 dispersion energies at several volumes (50 atoms): 1 s on 4 vCPUs (AMD EPYC).", "Together these used 76 vCPU-minutes."]}}